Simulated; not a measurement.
{"series": "Reactions with CH3OH in the gas: protolysis, by its H–CH3O, at a precursor's Cp", "what_changes": "the precursor, which may be a fragment of one or the product of its earlier exchanges, and may never have been made", "about": "These values are gathered from the members' own records, and the series may have further members that aren't given here. A pair of members is compared in the methods that have both. The methods disagree on it if two put it in opposite orders, each by more than any stated margin, and it's otherwise too close to tell if one is within that margin. Signs are counted likewise. A percentage is null where the mean size is within the margin. Agreement between methods doesn't show that they're right.", "quantities": [{"quantity": "the reaction's enthalpy at 298 K, in kJ/mol", "methods_and_checks": ["Single points in def2-TZVPD in PySCF, on ωB97X-D3(BJ) structures (or in a few cases ωB97X-V's) that the learned potential OrbMol-v2 proposed, with harmonic thermal terms. Each is one reaction of free molecules in the gas, which was listed by rule, and the pair may react faster in another way. Against measurements on small molecules, ωB97M-V missed three of our five marks. Its reaction enthalpies are off by 7 kJ/mol on average (8%) in 27 cases with no transition metal, which passed, and by 20 (24%) in 14 with one, which missed. Its 16 rates of abstraction are off threefold on average, which passed. Its 12 other rates are off twentyfold, and their changes between like cases by 106%, which missed. The worst are its only two of transition metals: Ti(NMe2)4 with NH3 is ten million times too slow, for no known reason, and Fe(CO)4 with H2, which changes spin, 20,000 times too fast. Its 20 activation energies are off by 7 kJ/mol (42%), which missed. In that order CCSD(T), which lacks that Ti case, is off by 6%, 16%, elevenfold, eightfold and 21%. Four more cases have no calculated rate. Nearly all the rates are of silanes and germanes, and none is of Mo, W, Ru, Rh or Ir, nor of an exchange between centres, a silylation, an addition to an oxo or a transfer of O."], "members": [{"member": "CoCp(CO)2 + CH3OH → Co(CH3O)(CO)2 + CpH (Cp is cyclopentadienyl, C5H5) (Co(CH3O)(CO)2 as a triplet)", "note": "Its own record has doubts.", "ωB97M-V": 132.6, "PW6B95-D3(BJ)": 141.4, "PBE0-D3(BJ)": 139.2, "r²SCAN-D4": 173.2}, {"member": "CoCp2 + CH3OH → Co(CH3O)Cp + CpH (Cp is cyclopentadienyl, C5H5) (Co(CH3O)Cp as a quartet)", "note": "Its own record has doubts.", "ωB97M-V": 86.9, "PW6B95-D3(BJ)": 99.3, "PBE0-D3(BJ)": 87.7, "r²SCAN-D4": 125.8}, {"member": "Cu(P(CH3)3)Cp + CH3OH → Cu(P(CH3)3)(CH3O) + CpH (Cp is cyclopentadienyl, C5H5)", "ωB97M-V": 80.6, "PW6B95-D3(BJ)": 86.4, "PBE0-D3(BJ)": 80.8, "r²SCAN-D4": 79.3}, {"member": "Hf(N(CH3)2)3Cp + CH3OH → Hf(N(CH3)2)3(CH3O) + CpH (Cp is cyclopentadienyl, C5H5)", "note": "Its own record has doubts.", "ωB97M-V": 12.7, "PW6B95-D3(BJ)": 19.2, "PBE0-D3(BJ)": 11.2, "r²SCAN-D4": 4.3}, {"member": "InCp + CH3OH → In(CH3O) + CpH (Cp is cyclopentadienyl, C5H5)", "ωB97M-V": 69.5, "PW6B95-D3(BJ)": 77.2, "PBE0-D3(BJ)": 74.0, "r²SCAN-D4": 70.4}, {"member": "Ir(C2H4)2Cp + CH3OH → Ir(C2H4)2(CH3O) + CpH (Cp is cyclopentadienyl, C5H5)", "ωB97M-V": 199.8, "PW6B95-D3(BJ)": 193.2, "PBE0-D3(BJ)": 194.7, "r²SCAN-D4": 173.8}, {"member": "Ir(CH2CHCHCH2)Cp + CH3OH → Ir(CH2CHCHCH2)(CH3O) + CpH (Cp is cyclopentadienyl, C5H5)", "ωB97M-V": 181.1, "PW6B95-D3(BJ)": 176.6, "PBE0-D3(BJ)": 175.8, "r²SCAN-D4": 152.5}, {"member": "Ir(cod)Cp + CH3OH → Ir(CH3O)(cod) + CpH (cod is 1,5-cyclooctadiene, C8H12) (Cp is cyclopentadienyl, C5H5)", "ωB97M-V": 193.4, "PW6B95-D3(BJ)": 185.6, "PBE0-D3(BJ)": 186.5, "r²SCAN-D4": 165.6}, {"member": "IrCp(CO)2 + CH3OH → Ir(CH3O)(CO)2 + CpH (Cp is cyclopentadienyl, C5H5)", "ωB97M-V": 166.3, "PW6B95-D3(BJ)": 159.6, "PBE0-D3(BJ)": 157.2, "r²SCAN-D4": 134.2}, {"member": "MgCp2 + CH3OH → Mg(CH3O)Cp + CpH (Cp is cyclopentadienyl, C5H5)", "ωB97M-V": 37.8, "PW6B95-D3(BJ)": 43.3, "PBE0-D3(BJ)": 44.7, "r²SCAN-D4": 42.2}, {"member": "MnCp2 + CH3OH → Mn(CH3O)Cp + CpH (Cp is cyclopentadienyl, C5H5) (MnCp2 as a sextet) (Mn(CH3O)Cp as a sextet)", "note": "Its own record has doubts.", "ωB97M-V": 46.7, "PW6B95-D3(BJ)": 47.4, "PBE0-D3(BJ)": 42.7, "r²SCAN-D4": 35.6}, {"member": "Mo(CH2CHCH2)Cp(CO)2 + CH3OH → Mo(CH2CHCH2)(CH3O)(CO)2 + CpH (Cp is cyclopentadienyl, C5H5)", "note": "Its own record has doubts.", "ωB97M-V": 155.0, "PW6B95-D3(BJ)": 152.5, "PBE0-D3(BJ)": 144.8, "r²SCAN-D4": 126.2}, {"member": "MoCp(CO)2(NO) + CH3OH → Mo(CH3O)(CO)2(NO) + CpH (Cp is cyclopentadienyl, C5H5)", "ωB97M-V": 143.3, "PW6B95-D3(BJ)": 139.4, "PBE0-D3(BJ)": 136.1, "r²SCAN-D4": 120.5}, {"member": "MoCp2Cl2 + CH3OH → Mo(CH3O)CpCl2 + CpH (Cp is cyclopentadienyl, C5H5) (Mo(CH3O)CpCl2 as a triplet)", "note": "Its own record has doubts.", "ωB97M-V": 64.2, "PW6B95-D3(BJ)": 77.1, "PBE0-D3(BJ)": 59.9, "r²SCAN-D4": 32.9}, {"member": "MoH2Cp2 + CH3OH → MoH2(CH3O)Cp + CpH (Cp is cyclopentadienyl, C5H5)", "ωB97M-V": 143.0, "PW6B95-D3(BJ)": 149.5, "PBE0-D3(BJ)": 149.0, "r²SCAN-D4": 129.6}, {"member": "MoHCp(CO)3 + CH3OH → MoH(CH3O)(CO)3 + CpH (Cp is cyclopentadienyl, C5H5)", "ωB97M-V": 173.8, "PW6B95-D3(BJ)": 167.6, "PBE0-D3(BJ)": 161.3, "r²SCAN-D4": 142.6}, {"member": "NbCp(CO)4 + CH3OH → Nb(CH3O)(CO)4 + CpH (Cp is cyclopentadienyl, C5H5)", "ωB97M-V": 137.3, "PW6B95-D3(BJ)": 136.3, "PBE0-D3(BJ)": 130.7, "r²SCAN-D4": 111.6}, {"member": "NbH3Cp2 + CH3OH → NbH3(CH3O)Cp + CpH (Cp is cyclopentadienyl, C5H5)", "ωB97M-V": 96.7, "PW6B95-D3(BJ)": 105.2, "PBE0-D3(BJ)": 103.3, "r²SCAN-D4": 84.8}, {"member": "Ni(CH2CHCH2)Cp + CH3OH → Ni(CH2CHCH2)(CH3O) + CpH (Cp is cyclopentadienyl, C5H5)", "note": "Its own record has doubts.", "ωB97M-V": 135.8, "PW6B95-D3(BJ)": 137.4, "PBE0-D3(BJ)": 133.1, "r²SCAN-D4": 133.2}, {"member": "NiCp(NO) + CH3OH → Ni(CH3O)(NO) + CpH (Cp is cyclopentadienyl, C5H5)", "note": "Its own record has doubts.", "ωB97M-V": 117.1, "PW6B95-D3(BJ)": 122.6, "PBE0-D3(BJ)": 117.1, "r²SCAN-D4": 129.0}, {"member": "NiCp2 + CH3OH → Ni(CH3O)Cp + CpH (Cp is cyclopentadienyl, C5H5) (NiCp2 as a triplet) (Ni(CH3O)Cp as a triplet)", "ωB97M-V": 96.6, "PW6B95-D3(BJ)": 100.4, "PBE0-D3(BJ)": 95.2, "r²SCAN-D4": 95.8}, {"member": "Pt(CH3)3Cp + CH3OH → Pt(CH3O)(CH3)3 + CpH (Cp is cyclopentadienyl, C5H5)", "ωB97M-V": 148.5, "PW6B95-D3(BJ)": 145.1, "PBE0-D3(BJ)": 143.6, "r²SCAN-D4": 125.8}, {"member": "Rh(C2H4)2Cp + CH3OH → Rh(C2H4)2(CH3O) + CpH (Cp is cyclopentadienyl, C5H5)", "ωB97M-V": 167.9, "PW6B95-D3(BJ)": 166.8, "PBE0-D3(BJ)": 166.9, "r²SCAN-D4": 153.3}, {"member": "Rh(CH2CHCHCH2)Cp + CH3OH → Rh(CH2CHCHCH2)(CH3O) + CpH (Cp is cyclopentadienyl, C5H5)", "ωB97M-V": 183.0, "PW6B95-D3(BJ)": 180.2, "PBE0-D3(BJ)": 176.8, "r²SCAN-D4": 161.3}, {"member": "Rh(cod)Cp + CH3OH → Rh(CH3O)(cod) + CpH (cod is 1,5-cyclooctadiene, C8H12) (Cp is cyclopentadienyl, C5H5)", "ωB97M-V": 162.0, "PW6B95-D3(BJ)": 159.5, "PBE0-D3(BJ)": 159.0, "r²SCAN-D4": 145.5}, {"member": "RhCp(CO)2 + CH3OH → Rh(CH3O)(CO)2 + CpH (Cp is cyclopentadienyl, C5H5)", "ωB97M-V": 155.4, "PW6B95-D3(BJ)": 157.2, "PBE0-D3(BJ)": 155.3, "r²SCAN-D4": 145.1}, {"member": "Ru(C2H5)Cp(CO)2 + CH3OH → Ru(C2H5)(CH3O)(CO)2 + CpH (Cp is cyclopentadienyl, C5H5)", "note": "Its own record has doubts.", "ωB97M-V": 180.4, "PW6B95-D3(BJ)": 166.9, "PBE0-D3(BJ)": 161.0, "r²SCAN-D4": 137.5}, {"member": "Ru(CH3)Cp(CO)2 + CH3OH → Ru(CH3O)(CH3)(CO)2 + CpH (Cp is cyclopentadienyl, C5H5)", "ωB97M-V": 185.2, "PW6B95-D3(BJ)": 173.4, "PBE0-D3(BJ)": 168.4, "r²SCAN-D4": 145.9}, {"member": "RuCp2 + CH3OH → Ru(CH3O)Cp + CpH (Cp is cyclopentadienyl, C5H5)", "ωB97M-V": 257.6, "PW6B95-D3(BJ)": 258.2, "PBE0-D3(BJ)": 256.8, "r²SCAN-D4": 237.6}, {"member": "Sc(Me-amd)Cp2 + CH3OH → Sc(Me-amd)(CH3O)Cp + CpH (Me-amd is N,N'-dimethylacetamidinate, C4H9N2) (Cp is cyclopentadienyl, C5H5)", "ωB97M-V": 21.3, "PW6B95-D3(BJ)": 27.7, "PBE0-D3(BJ)": 21.9, "r²SCAN-D4": 16.8}, {"member": "ScCp2Cl + CH3OH → Sc(CH3O)CpCl + CpH (Cp is cyclopentadienyl, C5H5)", "ωB97M-V": 31.6, "PW6B95-D3(BJ)": 38.0, "PBE0-D3(BJ)": 33.5, "r²SCAN-D4": 26.2}, {"member": "ScCp3 + CH3OH → Sc(CH3O)Cp2 + CpH (Cp is cyclopentadienyl, C5H5)", "note": "Its own record has doubts.", "ωB97M-V": -43.9, "PW6B95-D3(BJ)": -30.5, "PBE0-D3(BJ)": -42.2, "r²SCAN-D4": -48.8}, {"member": "TaCp(CO)4 + CH3OH → Ta(CH3O)(CO)4 + CpH (Cp is cyclopentadienyl, C5H5)", "ωB97M-V": 115.7, "PW6B95-D3(BJ)": 116.4, "PBE0-D3(BJ)": 111.7, "r²SCAN-D4": 94.3}, {"member": "TaH3Cp2 + CH3OH → TaH3(CH3O)Cp + CpH (Cp is cyclopentadienyl, C5H5)", "ωB97M-V": 74.3, "PW6B95-D3(BJ)": 85.0, "PBE0-D3(BJ)": 83.2, "r²SCAN-D4": 64.9}, {"member": "Ti(CH3)2Cp2 + CH3OH → Ti(CH3O)(CH3)2Cp + CpH (Cp is cyclopentadienyl, C5H5)", "note": "Its own record has doubts.", "ωB97M-V": -5.6, "PW6B95-D3(BJ)": 6.8, "PBE0-D3(BJ)": -5.8, "r²SCAN-D4": -18.3}, {"member": "Ti(N(CH3)2)3Cp + CH3OH → Ti(N(CH3)2)3(CH3O) + CpH (Cp is cyclopentadienyl, C5H5)", "note": "Its own record has doubts.", "ωB97M-V": -6.3, "PW6B95-D3(BJ)": 4.7, "PBE0-D3(BJ)": -6.9, "r²SCAN-D4": -13.1}, {"member": "TiCpCl3 + CH3OH → Ti(CH3O)Cl3 + CpH (Cp is cyclopentadienyl, C5H5)", "note": "Its own record has doubts.", "ωB97M-V": 12.3, "PW6B95-D3(BJ)": 20.5, "PBE0-D3(BJ)": 14.8, "r²SCAN-D4": 0.6}, {"member": "WH2Cp2 + CH3OH → WH2(CH3O)Cp + CpH (Cp is cyclopentadienyl, C5H5)", "note": "Its own record has doubts.", "ωB97M-V": 125.2, "PW6B95-D3(BJ)": 133.5, "PBE0-D3(BJ)": 133.3, "r²SCAN-D4": 113.6}, {"member": "YCp3 + CH3OH → Y(CH3O)Cp2 + CpH (Cp is cyclopentadienyl, C5H5)", "ωB97M-V": 17.3, "PW6B95-D3(BJ)": 25.4, "PBE0-D3(BJ)": 15.9, "r²SCAN-D4": 8.7}], "agreement": {"margin": 4.0, "all methods": {"on_each_member's_sign": {"agree": 36, "disagree": 2, "too_close_to_tell": 1}, "on_each_pair's_order": {"agree": 658, "disagree": 42, "too_close_to_tell": 41}}, "PW6B95-D3(BJ) against ωB97M-V": {"on_each_member's_sign": {"agree": 37, "disagree": 2}, "on_each_pair's_order": {"agree": 708, "disagree": 2, "too_close_to_tell": 31}, "mean_difference": 2.56, "mean_absolute_difference_as_percent_of_the_mean_size": 5.7, "mean_absolute_difference_in_changes_between_members_as_percent_of_their_mean_size": 10.1}, "PBE0-D3(BJ) against ωB97M-V": {"on_each_member's_sign": {"agree": 39, "disagree": 0}, "on_each_pair's_order": {"agree": 704, "disagree": 6, "too_close_to_tell": 31}, "mean_difference": -2.05, "mean_absolute_difference_as_percent_of_the_mean_size": 4.4, "mean_absolute_difference_in_changes_between_members_as_percent_of_their_mean_size": 8.7}, "r²SCAN-D4 against ωB97M-V": {"on_each_member's_sign": {"agree": 38, "disagree": 0, "too_close_to_tell": 1}, "on_each_pair's_order": {"agree": 664, "disagree": 39, "too_close_to_tell": 38}, "mean_difference": -12.6, "mean_absolute_difference_as_percent_of_the_mean_size": 15.7, "mean_absolute_difference_in_changes_between_members_as_percent_of_their_mean_size": 22.8}}}, {"quantity": "the enthalpy of the fastest path's highest saddle over the free reactants at 298 K, in kJ/mol", "methods_and_checks": ["Single points in def2-TZVPD in PySCF, on ωB97X-D3(BJ) structures (or in a few cases ωB97X-V's) that the learned potential OrbMol-v2 proposed, with harmonic thermal terms. Each is one reaction of free molecules in the gas, which was listed by rule, and the pair may react faster in another way. Against measurements on small molecules, ωB97M-V missed three of our five marks. Its reaction enthalpies are off by 7 kJ/mol on average (8%) in 27 cases with no transition metal, which passed, and by 20 (24%) in 14 with one, which missed. Its 16 rates of abstraction are off threefold on average, which passed. Its 12 other rates are off twentyfold, and their changes between like cases by 106%, which missed. The worst are its only two of transition metals: Ti(NMe2)4 with NH3 is ten million times too slow, for no known reason, and Fe(CO)4 with H2, which changes spin, 20,000 times too fast. Its 20 activation energies are off by 7 kJ/mol (42%), which missed. In that order CCSD(T), which lacks that Ti case, is off by 6%, 16%, elevenfold, eightfold and 21%. Four more cases have no calculated rate. Nearly all the rates are of silanes and germanes, and none is of Mo, W, Ru, Rh or Ir, nor of an exchange between centres, a silylation, an addition to an oxo or a transfer of O."], "members": [{"member": "CoCp(CO)2 + CH3OH → Co(CH3O)(CO)2 + CpH (Cp is cyclopentadienyl, C5H5) (Co(CH3O)(CO)2 as a triplet)", "note": "Its own record has doubts.", "ωB97M-V": 104.6, "PW6B95-D3(BJ)": 118.4, "PBE0-D3(BJ)": 105.0, "r²SCAN-D4": 129.8}, {"member": "CoCp2 + CH3OH → Co(CH3O)Cp + CpH (Cp is cyclopentadienyl, C5H5) (Co(CH3O)Cp as a quartet)", "note": "Its own record has doubts.", "ωB97M-V": 68.8, "PW6B95-D3(BJ)": 80.9, "PBE0-D3(BJ)": 58.8, "r²SCAN-D4": 89.9}, {"member": "Cu(P(CH3)3)Cp + CH3OH → Cu(P(CH3)3)(CH3O) + CpH (Cp is cyclopentadienyl, C5H5)", "ωB97M-V": 61.2, "PW6B95-D3(BJ)": 63.4, "PBE0-D3(BJ)": 47.5, "r²SCAN-D4": 40.1}, {"member": "Hf(N(CH3)2)3Cp + CH3OH → Hf(N(CH3)2)3(CH3O) + CpH (Cp is cyclopentadienyl, C5H5)", "note": "Its own record has doubts.", "ωB97M-V": 52.4, "PW6B95-D3(BJ)": 58.3, "PBE0-D3(BJ)": 43.0, "r²SCAN-D4": 29.7}, {"member": "InCp + CH3OH → In(CH3O) + CpH (Cp is cyclopentadienyl, C5H5)", "ωB97M-V": 62.0, "PW6B95-D3(BJ)": 66.3, "PBE0-D3(BJ)": 48.7, "r²SCAN-D4": 37.5}, {"member": "Ir(C2H4)2Cp + CH3OH → Ir(C2H4)2(CH3O) + CpH (Cp is cyclopentadienyl, C5H5)", "ωB97M-V": 127.4, "PW6B95-D3(BJ)": 124.0, "PBE0-D3(BJ)": 115.1, "r²SCAN-D4": 86.8}, {"member": "Ir(CH2CHCHCH2)Cp + CH3OH → Ir(CH2CHCHCH2)(CH3O) + CpH (Cp is cyclopentadienyl, C5H5)", "ωB97M-V": 146.3, "PW6B95-D3(BJ)": 148.4, "PBE0-D3(BJ)": 131.1, "r²SCAN-D4": 105.6}, {"member": "Ir(cod)Cp + CH3OH → Ir(CH3O)(cod) + CpH (cod is 1,5-cyclooctadiene, C8H12) (Cp is cyclopentadienyl, C5H5)", "ωB97M-V": 116.0, "PW6B95-D3(BJ)": 112.7, "PBE0-D3(BJ)": 101.0, "r²SCAN-D4": 73.4}, {"member": "IrCp(CO)2 + CH3OH → Ir(CH3O)(CO)2 + CpH (Cp is cyclopentadienyl, C5H5)", "ωB97M-V": 99.3, "PW6B95-D3(BJ)": 101.0, "PBE0-D3(BJ)": 85.2, "r²SCAN-D4": 61.5}, {"member": "MgCp2 + CH3OH → Mg(CH3O)Cp + CpH (Cp is cyclopentadienyl, C5H5)", "ωB97M-V": 18.1, "PW6B95-D3(BJ)": 21.2, "PBE0-D3(BJ)": 10.9, "r²SCAN-D4": 1.7}, {"member": "MnCp2 + CH3OH → Mn(CH3O)Cp + CpH (Cp is cyclopentadienyl, C5H5) (MnCp2 as a sextet) (Mn(CH3O)Cp as a sextet)", "note": "Its own record has doubts.", "ωB97M-V": 29.8, "PW6B95-D3(BJ)": 33.7, "PBE0-D3(BJ)": 16.9, "r²SCAN-D4": 4.6}, {"member": "Mo(CH2CHCH2)Cp(CO)2 + CH3OH → Mo(CH2CHCH2)(CH3O)(CO)2 + CpH (Cp is cyclopentadienyl, C5H5)", "note": "Its own record has doubts.", "ωB97M-V": 150.4, "PW6B95-D3(BJ)": 149.7, "PBE0-D3(BJ)": 138.3, "r²SCAN-D4": 113.8}, {"member": "MoCp(CO)2(NO) + CH3OH → Mo(CH3O)(CO)2(NO) + CpH (Cp is cyclopentadienyl, C5H5)", "ωB97M-V": 133.3, "PW6B95-D3(BJ)": 131.6, "PBE0-D3(BJ)": 114.4, "r²SCAN-D4": 99.6}, {"member": "MoCp2Cl2 + CH3OH → Mo(CH3O)CpCl2 + CpH (Cp is cyclopentadienyl, C5H5) (Mo(CH3O)CpCl2 as a triplet)", "note": "Its own record has doubts.", "ωB97M-V": 101.3, "PW6B95-D3(BJ)": 112.0, "PBE0-D3(BJ)": 86.2, "r²SCAN-D4": 58.7}, {"member": "MoH2Cp2 + CH3OH → MoH2(CH3O)Cp + CpH (Cp is cyclopentadienyl, C5H5)", "ωB97M-V": 171.9, "PW6B95-D3(BJ)": 169.9, "PBE0-D3(BJ)": 153.4, "r²SCAN-D4": 126.2}, {"member": "MoHCp(CO)3 + CH3OH → MoH(CH3O)(CO)3 + CpH (Cp is cyclopentadienyl, C5H5)", "ωB97M-V": 157.6, "PW6B95-D3(BJ)": 152.4, "PBE0-D3(BJ)": 134.8, "r²SCAN-D4": 115.4}, {"member": "NbCp(CO)4 + CH3OH → Nb(CH3O)(CO)4 + CpH (Cp is cyclopentadienyl, C5H5)", "ωB97M-V": 128.2, "PW6B95-D3(BJ)": 126.9, "PBE0-D3(BJ)": 111.3, "r²SCAN-D4": 90.4}, {"member": "NbH3Cp2 + CH3OH → NbH3(CH3O)Cp + CpH (Cp is cyclopentadienyl, C5H5)", "ωB97M-V": 150.3, "PW6B95-D3(BJ)": 152.8, "PBE0-D3(BJ)": 141.5, "r²SCAN-D4": 120.5}, {"member": "Ni(CH2CHCH2)Cp + CH3OH → Ni(CH2CHCH2)(CH3O) + CpH (Cp is cyclopentadienyl, C5H5)", "note": "Its own record has doubts.", "ωB97M-V": 83.6, "PW6B95-D3(BJ)": 89.1, "PBE0-D3(BJ)": 74.1, "r²SCAN-D4": 66.3}, {"member": "NiCp(NO) + CH3OH → Ni(CH3O)(NO) + CpH (Cp is cyclopentadienyl, C5H5)", "note": "Its own record has doubts.", "ωB97M-V": 106.3, "PW6B95-D3(BJ)": 114.4, "PBE0-D3(BJ)": 95.6, "r²SCAN-D4": 98.5}, {"member": "NiCp2 + CH3OH → Ni(CH3O)Cp + CpH (Cp is cyclopentadienyl, C5H5) (NiCp2 as a triplet) (Ni(CH3O)Cp as a triplet)", "ωB97M-V": 94.5, "PW6B95-D3(BJ)": 101.4, "PBE0-D3(BJ)": 84.1, "r²SCAN-D4": 78.6}, {"member": "Pt(CH3)3Cp + CH3OH → Pt(CH3O)(CH3)3 + CpH (Cp is cyclopentadienyl, C5H5)", "ωB97M-V": 91.3, "PW6B95-D3(BJ)": 92.3, "PBE0-D3(BJ)": 80.0, "r²SCAN-D4": 57.3}, {"member": "Rh(C2H4)2Cp + CH3OH → Rh(C2H4)2(CH3O) + CpH (Cp is cyclopentadienyl, C5H5)", "ωB97M-V": 126.2, "PW6B95-D3(BJ)": 125.7, "PBE0-D3(BJ)": 118.4, "r²SCAN-D4": 97.0}, {"member": "Rh(CH2CHCHCH2)Cp + CH3OH → Rh(CH2CHCHCH2)(CH3O) + CpH (Cp is cyclopentadienyl, C5H5)", "ωB97M-V": 134.7, "PW6B95-D3(BJ)": 139.5, "PBE0-D3(BJ)": 123.4, "r²SCAN-D4": 102.9}, {"member": "Rh(cod)Cp + CH3OH → Rh(CH3O)(cod) + CpH (cod is 1,5-cyclooctadiene, C8H12) (Cp is cyclopentadienyl, C5H5)", "ωB97M-V": 113.7, "PW6B95-D3(BJ)": 113.3, "PBE0-D3(BJ)": 103.3, "r²SCAN-D4": 82.1}, {"member": "RhCp(CO)2 + CH3OH → Rh(CH3O)(CO)2 + CpH (Cp is cyclopentadienyl, C5H5)", "ωB97M-V": 104.7, "PW6B95-D3(BJ)": 109.4, "PBE0-D3(BJ)": 94.0, "r²SCAN-D4": 75.8}, {"member": "Ru(C2H5)Cp(CO)2 + CH3OH → Ru(C2H5)(CH3O)(CO)2 + CpH (Cp is cyclopentadienyl, C5H5)", "note": "Its own record has doubts.", "ωB97M-V": 135.3, "PW6B95-D3(BJ)": 137.6, "PBE0-D3(BJ)": 122.5, "r²SCAN-D4": 99.1}, {"member": "Ru(CH3)Cp(CO)2 + CH3OH → Ru(CH3O)(CH3)(CO)2 + CpH (Cp is cyclopentadienyl, C5H5)", "ωB97M-V": 139.3, "PW6B95-D3(BJ)": 132.3, "PBE0-D3(BJ)": 118.0, "r²SCAN-D4": 96.0}, {"member": "RuCp2 + CH3OH → Ru(CH3O)Cp + CpH (Cp is cyclopentadienyl, C5H5)", "ωB97M-V": 204.0, "PW6B95-D3(BJ)": 203.2, "PBE0-D3(BJ)": 188.9, "r²SCAN-D4": 159.5}, {"member": "Sc(Me-amd)Cp2 + CH3OH → Sc(Me-amd)(CH3O)Cp + CpH (Me-amd is N,N'-dimethylacetamidinate, C4H9N2) (Cp is cyclopentadienyl, C5H5)", "ωB97M-V": 41.5, "PW6B95-D3(BJ)": 50.0, "PBE0-D3(BJ)": 35.0, "r²SCAN-D4": 23.8}, {"member": "ScCp2Cl + CH3OH → Sc(CH3O)CpCl + CpH (Cp is cyclopentadienyl, C5H5)", "ωB97M-V": 29.5, "PW6B95-D3(BJ)": 29.9, "PBE0-D3(BJ)": 21.4, "r²SCAN-D4": 3.8}, {"member": "ScCp3 + CH3OH → Sc(CH3O)Cp2 + CpH (Cp is cyclopentadienyl, C5H5)", "note": "Its own record has doubts.", "ωB97M-V": -27.2, "PW6B95-D3(BJ)": -17.1, "PBE0-D3(BJ)": -33.2, "r²SCAN-D4": -44.1}, {"member": "TaCp(CO)4 + CH3OH → Ta(CH3O)(CO)4 + CpH (Cp is cyclopentadienyl, C5H5)", "ωB97M-V": 121.8, "PW6B95-D3(BJ)": 120.8, "PBE0-D3(BJ)": 105.3, "r²SCAN-D4": 84.9}, {"member": "TaH3Cp2 + CH3OH → TaH3(CH3O)Cp + CpH (Cp is cyclopentadienyl, C5H5)", "ωB97M-V": 138.8, "PW6B95-D3(BJ)": 142.4, "PBE0-D3(BJ)": 131.8, "r²SCAN-D4": 111.0}, {"member": "Ti(CH3)2Cp2 + CH3OH → Ti(CH3O)(CH3)2Cp + CpH (Cp is cyclopentadienyl, C5H5)", "note": "Its own record has doubts.", "ωB97M-V": 80.4, "PW6B95-D3(BJ)": 88.2, "PBE0-D3(BJ)": 70.4, "r²SCAN-D4": 57.7}, {"member": "Ti(N(CH3)2)3Cp + CH3OH → Ti(N(CH3)2)3(CH3O) + CpH (Cp is cyclopentadienyl, C5H5)", "note": "Its own record has doubts.", "ωB97M-V": 64.9, "PW6B95-D3(BJ)": 69.5, "PBE0-D3(BJ)": 52.6, "r²SCAN-D4": 39.3}, {"member": "TiCpCl3 + CH3OH → Ti(CH3O)Cl3 + CpH (Cp is cyclopentadienyl, C5H5)", "note": "Its own record has doubts.", "ωB97M-V": 105.3, "PW6B95-D3(BJ)": 108.0, "PBE0-D3(BJ)": 91.2, "r²SCAN-D4": 71.9}, {"member": "WH2Cp2 + CH3OH → WH2(CH3O)Cp + CpH (Cp is cyclopentadienyl, C5H5)", "note": "Its own record has doubts.", "ωB97M-V": 150.4, "PW6B95-D3(BJ)": 151.9, "PBE0-D3(BJ)": 135.9, "r²SCAN-D4": 113.1}, {"member": "YCp3 + CH3OH → Y(CH3O)Cp2 + CpH (Cp is cyclopentadienyl, C5H5)", "ωB97M-V": 4.2, "PW6B95-D3(BJ)": 12.3, "PBE0-D3(BJ)": -4.2, "r²SCAN-D4": -17.9}], "agreement": {"margin": 4.0, "all methods": {"on_each_member's_sign": {"agree": 36, "disagree": 1, "too_close_to_tell": 2}, "on_each_pair's_order": {"agree": 628, "disagree": 42, "too_close_to_tell": 71}}, "PW6B95-D3(BJ) against ωB97M-V": {"on_each_member's_sign": {"agree": 39, "disagree": 0}, "on_each_pair's_order": {"agree": 688, "disagree": 3, "too_close_to_tell": 50}, "mean_difference": 2.96, "mean_absolute_difference_as_percent_of_the_mean_size": 4.3, "mean_absolute_difference_in_changes_between_members_as_percent_of_their_mean_size": 9.8}, "PBE0-D3(BJ) against ωB97M-V": {"on_each_member's_sign": {"agree": 38, "disagree": 1}, "on_each_pair's_order": {"agree": 691, "disagree": 2, "too_close_to_tell": 48}, "mean_difference": -12.1, "mean_absolute_difference_as_percent_of_the_mean_size": 11.9, "mean_absolute_difference_in_changes_between_members_as_percent_of_their_mean_size": 8.9}, "r²SCAN-D4 against ωB97M-V": {"on_each_member's_sign": {"agree": 36, "disagree": 1, "too_close_to_tell": 2}, "on_each_pair's_order": {"agree": 640, "disagree": 42, "too_close_to_tell": 59}, "mean_difference": -27.7, "mean_absolute_difference_as_percent_of_the_mean_size": 29.5, "mean_absolute_difference_in_changes_between_members_as_percent_of_their_mean_size": 27.7}}}]}